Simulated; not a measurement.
{"formula": "GaAlP2", "space_group": "R3m", "property": "elastic stiffness", "method": {"name": "r²SCAN, from the stresses under strains of about 1% with the atoms relaxed, at 0 K", "program": "dft", "known_error": "In our tests of r²SCAN on semiconductors and insulators without moments, the bulk modulus was typically 6% from the measured one (167 crystals), and the shear modulus 4%, mostly too high (57)."}, "notes": ["The constants are the independent ones, in Voigt's notation, with x along a and y in the plane of a and b.", "The first three moduli are a polycrystal's, as Hill's means of Reuss's and Voigt's bounds, and they give the sound speeds and the Debye temperature. The hydrostatic bulk modulus is a single crystal's, in the limit of zero pressure. The minimum conductivity is Cahill's estimate of what vibrations alone would carry in the same solid fully disordered, at high temperature, and isn't the crystal's.", "An elastically stable crystal can still have unstable vibrations.", "The remaining notes are on the crystal's structure and ground state.", "The gap in r²SCAN is typically 20 to 30% too narrow, by our tests."], "structure": {"cell": {"a": 3.866, "c": 18.937}, "sites": [["Ga", "3a", 0, 0, 0], ["Al", "3a", 0, 0, 0.4997], ["P", "3a", 0, 0, 0.125], ["P", "3a", 0, 0, 0.6249]], "relaxed_in": "r²SCAN", "starting_structure": "a guess, made by putting other elements into another crystal's structure, and relaxing or resizing it with learned potentials"}, "values": {"bulk_modulus_GPa": 89.0, "shear_modulus_GPa": 54.4, "young_modulus_GPa": 136, "poisson_ratio": 0.25, "elastically_stable": true, "elastic_constants_GPa": {"C11": 171, "C12": 53.1, "C13": 42.6, "C33": 182, "C44": 48.1, "C14": -14.8}, "density_g_per_cm3": 3.22, "hydrostatic_bulk_modulus_GPa": 89.0, "bulk_modulus_bounds_GPa": [89.0, 89.0], "shear_modulus_bounds_GPa": [52.0, 56.8], "universal_anisotropy_index": 0.46, "bulk_over_shear_modulus": 1.64, "young_moduli_along_x_y_z_GPa": [142, 142, 166], "linear_compressibilities_along_x_y_z_per_TPa": [3.74, 3.74, 3.75], "longitudinal_sound_speed_km_per_s": 7.08, "transverse_sound_speed_km_per_s": 4.11, "mean_sound_speed_km_per_s": 4.56, "debye_temperature_K": 496, "minimum_lattice_thermal_conductivity_W_per_m_K": 1.1}, "ground_state": {"method": "r²SCAN", "program": "dft", "energy_above_hull_meV_per_atom": 3, "magnetic_order": "none"}, "run_times": {"this_property": ["r²SCAN relaxation in a fixed cell for the elastic constants, 4 runs (4 atoms, 256 k-points, 4 steps): 15 to 16 s each on 4 vCPUs (AMD EPYC), summing to 61 s."]}}